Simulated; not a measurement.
{"material": "P-3m1 GeSb₄Te₇(0001) on F-43m InP(111)B", "family": "junctions of semiconductors and insulators", "design": {"substrate": "InP", "film": "GeSb4Te7", "fit": 1}, "method": "Our DFT code. r²SCAN+rVV10 with PAW at 480 eV and a dipole correction, on two stoichiometric slabs that meet at one interface, in vacuum. A metal's slab is about 12 Å thick, and another's about 18 to 22 Å, or less in the densest crystals. The learned potential PET-MAD, with D3, thins the strained film, relaxes each slab's far face, and searches the placings of a few stored endings. It moves a magnetic metal, and some other magnets, only as a whole, and those thin as a usual metal does. For up to three pairs of endings, DFT then relaxes up to 6 Å on each side of the interface, with the rest of the film rigid, and the same atoms of each slab alone. The values are those of the pair with the highest work of separation less the cost of its two cuts, which is the potential's less what the bare slabs gain in DFT. Band edges are the unstrained bulk crystals' in HSE06, plus spin–orbit shifts from r²SCAN in VASP where an element is as heavy as Cu (in a magnet, only with Se, Br, Te or I). They are lined up by the atoms' potentials in each slab's middle, and followed to the interface along any field there. Where a metal's carriers enter r²SCAN's own bands, they are read just behind the relaxed atoms. The crystals were relaxed once beforehand in VASP's r²SCAN+rVV10, and PET-MAD ranked their faces.", "check_against_measurements": {"summary": "The valence offsets were compared with published measurements on 103 pairs, whatever face was measured, and the conduction offsets on 40, many of them derived from measured gaps. They were 0.91 and 0.93 eV off (root mean square). Half of the valence offsets were within 0.38 eV, but 19 missed by over 1 eV, and the worst by 3.9 eV. Sorted afterwards, those with a face that is said to be made neutral by a partly filled plane, or with a warning of a field, did no better than predicting no change, and those with a gap of over 6 eV were about 1.2 eV off. The work and the dipole are unchecked. About a fifth of the library was added after this comparison: most of its magnets, ordered alloys and semimetals, every crystal of over 24 atoms, and those with Pr, Nd or a noble gas.", "properties": {"valence offset": {"bar": "missed, with a mean error in a change of 0.92 eV, against a bar of 0.35 and 1.76 for predicting no change", "least_change_taken_as_resolved": "0.95 eV"}, "conduction offset": {"bar": "missed, with a mean error in a change of 0.70 eV, against a bar of 0.35 and 1.42 for predicting no change", "least_change_taken_as_resolved": "0.95 eV"}}}, "known_limit": "Our DFT code often warns that a k-mesh, which is shifted off Γ, lacks the crystal's symmetry. For 107 bulk crystals with that warning, the HSE06 gaps were within 0.1 eV of VASP's. Its effect on the slabs is untested.", "no_result": "The band edges of bulk GeSb₄Te₇ couldn't be calculated, so no DFT was run on the interface. The electrons did not reach self-consistency.", "run_times": ["structure search with the learned potential PET-MAD and D3 (104 atoms): 193 s on 16 vCPUs (Intel Xeon).", "r²SCAN+rVV10 potentials and edges of a bulk crystal in our DFT code, 2 runs (2 to 12 atoms): 13 to 17 s each on 16 vCPUs (AMD EPYC, Intel Xeon).", "HSE06 band edges of a bulk crystal in our DFT code, 2 runs (2 to 12 atoms): 19 to 36 s each on 16 vCPUs (AMD EPYC, Intel Xeon)."]}